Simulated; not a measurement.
{"material": "Pm-3m NdCd(100) on P4/nmm WO₃(001)", "family": "metals on semiconductors and insulators", "design": {"substrate": "WO3", "film": "NdCd", "fit": 1}, "method": "One abrupt interface between two stoichiometric slabs in vacuum, at 0 K, with the film strained to the substrate. Indices are on the axes of each space group's standard setting. Each crystal was relaxed beforehand in r²SCAN+rVV10 in VASP. The learned potential PET-MAD ranked its faces and endings, and with D3 chose the arrangement, and but for magnetic metals and some other magnets set the film's thinning and inner displacements and each slab's far face, which DFT holds as they are. r²SCAN+rVV10 in our DFT code (PAW, 480 eV, dipole correction) relaxed up to 6 Å on each side of the interface, and the same atoms of each slab alone, for up to three pairs of endings. The values are those of the pair with the highest work of separation less the cost of its two cuts, which is the potential's less what the bare slabs gain in DFT. Band edges are those of the unstrained bulk crystals in HSE06, plus any spin–orbit shift from r²SCAN in VASP, lined up by the atoms' potentials in each slab's middle, and followed to the interface along any field there.", "check_against_measurements": {"summary": "The barriers were compared with published measurements on 249 pairs, whatever face was measured and with a pair's two barriers related by its measured gap, and were 0.45 eV off for electrons and 0.53 for holes (root mean square), with the largest misses on wide gaps. Their differences between two substrates under one metal beat predicting none, though for electrons only narrowly without the gaps of over 5 eV, but those between two metals on one substrate didn't: they were 0.44 eV off against 0.38, though 70% of those measured at 0.2 eV or more had the right sign. The works were compared with those of 62 pairs, mostly from liquid drops on ceramics or glass and then raised by 28% (the median by which the solid metals' calculated surface energies exceed their liquids' measured surface tensions), and were 0.76 J/m² too high on average, most of all on nitrides, SiC and diamond, and their differences were worse than predicting none (1.04 against 0.54 J/m²). The dipole is unchecked. Where two metals' barriers were calculated to differ by 0.65 eV or more, the measured difference was typically a third of that, so a ranking of metals is the calculation's, and may not hold in real contacts. The 25 electron barriers that were calculated at 0.6 eV or less, with 1.5 eV or more for holes, were 0.5 eV too low on average. About a fifth of the library was added after this comparison: most of its magnets, ordered alloys and semimetals, every crystal of over 24 atoms, and those with Pr, Nd or a noble gas. Eleven electron barriers with those metals, seven of them Cr's, were then 0.77 eV off, or 0.43 without Cr on BN, which was 2.2 eV too low. Three more were stopped unfinished.", "properties": {"electron barrier": {"bar": "missed, with an error in a change of substrate of 0.63 eV, against a bar of 0.40 and 1.31 for predicting no change", "least_change_taken_as_resolved": "0.65 eV"}, "hole barrier": {"bar": "missed, with an error in a change of substrate of 0.80 eV, against a bar of 0.40 and 1.71 for predicting no change", "least_change_taken_as_resolved": "0.8 eV"}}, "failed": {"a barrier's change between two metals on one substrate": "an error of 0.44 eV, against a bar of 0.40 and 0.38 for predicting no change", "work of separation": "an error in a change of 1.04 J/m², against a bar of 0.45 and 0.54 for predicting no change"}}, "known_limit": "Against measurements of liquid metals on crystals with a gap, this method's works of separation did worse than predicting no change. They are those of ideal, clean faces, and can be many times the measured ones, above all on diamond, SiC and nitrides.", "warnings": ["The 4f electrons of Nd are held in the core, as for a trivalent atom, by pslibrary's PAW files with an added f projector that was set by agreement with VASP.", "Nothing tests how far the two crystals would react in time, or whether this interface could be grown. Other faces, endings or oxygen contents can give very different values."], "caution": "Some of these results are doubtful; see the notes after them.", "substrate": {"formula": "WO3", "space_group": "P4/nmm", "lattice_lengths_A": [5.302, 5.302, 3.92], "face": "(001)", "cells_in_the_ending": 1, "outer_planes_before_relaxing": "O, WO₄ at 2.0 Å, W at 2.3 Å (the cut goes through a plane of O₂, and leaves it partly filled, with O)", "on_the_relaxed_bare_face": "each element's outermost atom lies at a depth of 0.0 Å for O and 1.7 Å for W", "hse06_gap_eV": 1.66, "r2scan_rvv10_gap_without_spin_orbit_coupling_eV": 0.94, "spin_orbit_coupling_included": true, "bare_ionisation_energy_eV": 8.54, "bare_electron_affinity_eV": 6.88}, "film": {"formula": "NdCd", "space_group": "Pm-3m", "lattice_lengths_A": [3.823, 3.823, 3.823], "face": "(100)", "cells_in_the_ending": 1, "outer_planes_before_relaxing": "Nd, Cd at 1.9 Å", "on_the_relaxed_bare_face": "each element's outermost atom lies at a depth of 0.0 Å for Nd and 1.8 Å for Cd", "note": "The lattice lengths are the unstrained crystal's, and the bare levels the strained film's.", "bare_work_function_eV": 2.95}, "fit": "2 cells of NdCd(100) on 1 of WO₃(001), with [01-1] along [100], in 28.1 Å² and 64 atoms; the film is strained by −1.9% and −1.9% in the plane and +3.8% along its normal", "values": {"electron_barrier_eV": -1.0, "hole_barrier_eV": 2.66, "work_of_separation_J_per_m2": 3.99, "shortest_distance_across_A": 2.42, "interface_dipole_eV": -2.93}, "standard_errors": {"electron_barrier_eV": 1.0, "hole_barrier_eV": 1.0, "interface_dipole_eV": 1.0}, "definitions": {"electron_barrier_eV": "The substrate's conduction edge less the Fermi level.", "hole_barrier_eV": "The Fermi level less the substrate's valence edge.", "work_of_separation_J_per_m2": "The energy to part the interface into two relaxed slabs, with the film still strained.", "shortest_distance_across_A": "The shortest distance between an atom of the substrate and one of the film.", "interface_dipole_eV": "How far joining raises the film's levels against the substrate's, from where a common vacuum level puts them.", "standard_errors": "Rough allowances for tied endings, a field in a slab, charge in r²SCAN's bands or a semimetal's gap on the k-mesh. They aren't statistical, and leave out the method's own error."}, "search": ["the learned potential PET-MAD, with D3's dispersion, relaxed 32 placings of 2 pairs of endings, and has a work of separation of 4.07 J/m² for this one", "WO₃ ends, before relaxing and in one cell of its face, in O, WO₄ at 2.0 Å, W at 2.3 Å (the cut goes through a plane of O₂, and leaves it partly filled, with O)", "NdCd ends, before relaxing and in one cell of its face, in Nd, Cd at 1.9 Å", "the potential has no spin, and was given La in place of Nd"], "other_endings": [], "bonding": "shortest distance across 2.42 Å (Nd–O, the film's atom first); contacts within 1.17 times their covalent radii and 0.7 Å of both atoms' shortest: Nd–O 42.7 per nm² at 2.42–2.90 Å, Cd–O 3.6 per nm² at 2.43 Å", "structure": {"cell_A": [[5.302, 0.0, 0.0], [0.0, 5.302, 0.0], [0.0, 0.0, 51.84]], "symbols": "O W O O O O W O O W O O O O W O O W O O O O W O O W O O O O W O O W O O O O W O O W O O O O W O Cd Nd Cd Nd Cd Nd Cd Nd Cd Nd Cd Nd Cd Nd Cd Nd", "substrate_atoms": 48, "positions_from_the_learned_potential_A": [[5.3, 2.65, 6.75], [0.01, 2.65, 8.43], [3.95, 1.3, 8.71], [1.35, 1.3, 8.7], [1.35, 4.01, 8.7], [3.94, 4.0, 8.7], [2.66, 0.0, 9.12], [5.3, 2.66, 10.75], [2.65, 5.3, 10.84], [0.0, 2.65, 12.51], [3.98, 1.33, 12.76], [1.33, 1.33, 12.76], [1.33, 3.98, 12.76], [3.98, 3.98, 12.76], [2.65, 0.0, 13.02], [0.0, 2.65, 14.67], [2.65, 0.0, 14.77], [0.0, 2.65, 16.43], [3.98, 1.33, 16.68], [1.33, 1.33, 16.68], [1.33, 3.98, 16.68], [3.98, 3.98, 16.68], [2.65, 0.0, 16.94], [0.0, 2.65, 18.6], [2.65, 0.0, 18.69], [0.0, 2.65, 20.35], [3.98, 1.33, 20.6], [1.33, 1.33, 20.6], [1.33, 3.98, 20.6], [3.98, 3.98, 20.6], [2.65, 0.0, 20.86], [0.0, 2.65, 22.52], [2.65, 0.0, 22.61], [0.0, 2.65, 24.27], [3.98, 1.33, 24.53], [1.33, 1.33, 24.53], [1.33, 3.98, 24.53], [3.98, 3.98, 24.53], [2.66, 0.01, 24.6], [5.18, 2.54, 26.46], [2.71, 0.05, 26.59], [5.26, 2.63, 28.17], [4.03, 1.3, 28.87], [1.3, 1.39, 28.74], [1.23, 3.98, 28.39], [3.95, 3.88, 28.76], [2.61, 5.28, 28.42], [2.49, 5.15, 30.53], [0.02, 2.64, 45.09], [0.02, 5.29, 43.12], [0.02, 2.65, 41.04], [0.01, 5.3, 38.95], [0.01, 2.65, 36.97], [0.02, 5.27, 34.84], [5.26, 2.59, 32.58], [0.02, 5.24, 30.51], [2.67, 5.29, 45.09], [2.67, 2.64, 43.12], [2.67, 5.3, 41.04], [2.67, 2.65, 38.95], [2.67, 5.3, 36.97], [2.65, 2.65, 34.85], [2.71, 0.03, 32.93], [2.62, 2.64, 30.53]], "relaxed_positions_A": [[5.3, 2.65, 6.75], [0.01, 2.65, 8.43], [3.95, 1.3, 8.71], [1.35, 1.3, 8.7], [1.35, 4.01, 8.7], [3.94, 4.0, 8.7], [2.66, 0.0, 9.12], [5.3, 2.66, 10.75], [2.65, 5.3, 10.84], [0.0, 2.65, 12.51], [3.98, 1.33, 12.76], [1.33, 1.33, 12.76], [1.33, 3.98, 12.76], [3.98, 3.98, 12.76], [2.65, 0.0, 13.02], [0.0, 2.65, 14.67], [2.65, 0.0, 14.77], [0.0, 2.65, 16.43], [3.98, 1.33, 16.68], [1.33, 1.33, 16.68], [1.33, 3.98, 16.68], [3.98, 3.98, 16.68], [2.65, 0.0, 16.94], [0.0, 2.65, 18.6], [2.65, 0.0, 18.69], [0.0, 2.65, 20.35], [3.98, 1.33, 20.6], [1.33, 1.33, 20.6], [1.33, 3.98, 20.6], [3.98, 3.98, 20.6], [2.65, 0.0, 20.86], [0.0, 2.65, 22.52], [2.65, 0.0, 22.61], [0.0, 2.65, 24.27], [3.98, 1.33, 24.53], [1.33, 1.33, 24.53], [1.33, 3.98, 24.53], [3.98, 3.98, 24.53], [2.66, 0.0, 24.6], [5.22, 2.56, 26.47], [2.7, 0.06, 26.59], [5.27, 2.65, 28.19], [4.03, 1.31, 28.93], [1.34, 1.44, 28.78], [1.21, 4.03, 28.46], [3.94, 3.91, 28.77], [2.62, 5.31, 28.41], [2.45, 5.13, 30.46], [0.03, 2.66, 44.73], [0.03, 5.31, 42.76], [0.03, 2.67, 40.67], [0.03, 5.32, 38.59], [0.03, 2.67, 36.6], [0.05, 5.31, 34.66], [5.27, 2.62, 32.55], [0.04, 5.29, 30.53], [2.68, 5.32, 44.73], [2.68, 2.66, 42.76], [2.69, 5.33, 40.67], [2.68, 2.67, 38.59], [2.68, 5.32, 36.6], [2.67, 2.69, 34.67], [2.77, 0.1, 32.85], [2.65, 2.69, 30.55]], "largest_force_eV_per_A": 0.029}, "notes_on_the_results": {"warnings": ["Alone, the slab of WO₃ carries a field, by which its bare levels were moved 0.13 eV.", "WO₃'s bare levels, and so the dipole, are those of its partly filled plane, and may be far from a real surface's. So may the line-up, where the crystals hardly bond.", "The Fermi level has reached r²SCAN's own conduction band, whose carriers hold it back, so the barriers are less sure. The edges are read just behind the relaxed atoms.", "A negative barrier's size isn't reliable, since the edges were corrected after the charge had settled, and the k-mesh misses the band's extremum. It means that there is little or no barrier, and that the other is about the gap."]}, "run_times": ["structure search with the learned potential PET-MAD and D3 (64 atoms): 186 s on 16 vCPUs (AMD EPYC).", "r²SCAN+rVV10 potentials and edges of a bulk crystal in our DFT code (8 atoms): 8 s on 16 vCPUs (Intel Xeon).", "HSE06 band edges of a bulk crystal in our DFT code (8 atoms): 5 s on 16 vCPUs (AMD EPYC).", "r²SCAN+rVV10 relaxation of a slab in our DFT code, 3 runs (16 to 64 atoms): 86 to 396 s each on 16 vCPUs (AMD EPYC, Intel Xeon).", "r²SCAN+rVV10 single point of a slab in our DFT code, 3 runs (16 to 64 atoms): 20 to 163 s each on 16 vCPUs (AMD EPYC)."]}